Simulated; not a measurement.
{"material": "R3c LiNbO₃(11-20) on P4₂/mnm MgF₂(100)", "family": "junctions of semiconductors and insulators", "design": {"substrate": "MgF2", "film": "LiNbO3", "fit": 1}, "method": "One abrupt interface between two stoichiometric slabs in vacuum, at 0 K, with the film strained to the substrate. Indices are on the axes of each space group's standard setting. Each crystal was relaxed beforehand in r²SCAN+rVV10 in VASP. The learned potential PET-MAD ranked its faces and endings, and with D3 chose the arrangement, and but for magnetic metals and some other magnets set the film's thinning and inner displacements and each slab's far face, which DFT holds as they are. r²SCAN+rVV10 in our DFT code (PAW, 480 eV, dipole correction) relaxed up to 6 Å on each side of the interface, and the same atoms of each slab alone, for up to three pairs of endings. The values are those of the pair with the highest work of separation less the cost of its two cuts, which is the potential's less what the bare slabs gain in DFT. Band edges are those of the unstrained bulk crystals in HSE06, plus any spin–orbit shift from r²SCAN in VASP, lined up by the atoms' potentials in each slab's middle, and followed to the interface along any field there.", "check_against_measurements": {"summary": "The valence offsets were compared with published measurements on 103 pairs, whatever face was measured, and the conduction offsets on 40, many of them derived from measured gaps. They were 0.91 and 0.93 eV off (root mean square). Half of the valence offsets were within 0.38 eV, but 19 missed by over 1 eV, and the worst by 3.9 eV. Sorted afterwards, those with a face that is said to be made neutral by a partly filled plane, or with a warning of a field, did no better than predicting no change, and those with a gap of over 6 eV were about 1.2 eV off. The work and the dipole are unchecked. About a fifth of the library was added after this comparison: most of its magnets, ordered alloys and semimetals, every crystal of over 24 atoms, and those with Pr, Nd or a noble gas.", "properties": {"valence offset": {"bar": "missed, with a mean error in a change of 0.92 eV, against a bar of 0.35 and 1.76 for predicting no change", "least_change_taken_as_resolved": "0.95 eV"}, "conduction offset": {"bar": "missed, with a mean error in a change of 0.70 eV, against a bar of 0.35 and 1.42 for predicting no change", "least_change_taken_as_resolved": "0.95 eV"}}}, "known_limit": "Our DFT code often warns that a k-mesh, which is shifted off Γ, lacks the crystal's symmetry. For 107 bulk crystals with that warning, the HSE06 gaps were within 0.1 eV of VASP's. Its effect on the slabs is untested.", "warnings": ["Nothing tests how far the two crystals would react in time, or whether this interface could be grown. Other faces, endings or oxygen contents can give very different values."], "caution": "Some of these results are doubtful; see the notes after them.", "substrate": {"formula": "MgF2", "space_group": "P4_2/mnm", "lattice_lengths_A": [4.586, 4.586, 3.027], "face": "(100)", "cells_in_the_ending": 1, "outer_planes_before_relaxing": "F, Mg at 0.9 Å, F at 1.8 Å, F at 2.3 Å", "on_the_relaxed_bare_face": "each element's outermost atom lies at a depth of 0.0 Å for F and 1.0 Å for Mg", "hse06_gap_eV": 9.63, "r2scan_rvv10_gap_without_spin_orbit_coupling_eV": 8.14, "spin_orbit_coupling_included": false, "bare_ionisation_energy_eV": 11.62, "bare_electron_affinity_eV": 1.98}, "film": {"formula": "LiNbO3", "space_group": "R3c", "lattice_lengths_A": [5.112, 5.112, 13.817], "face": "(11-20)", "cells_in_the_ending": 1, "outer_planes_before_relaxing": "O, O at 0.7 Å, O at 1.0 Å, Li₂Nb₂ at 1.7 Å (the cut goes through a plane of O₃, and leaves it partly filled, with O)", "on_the_relaxed_bare_face": "each element's outermost atom lies at a depth of 0.0 Å for O, 1.3 Å for Nb and 1.6 Å for Li", "note": "The lattice lengths are the unstrained crystal's, and the bare levels the strained film's.", "hse06_gap_eV": 5.04, "r2scan_rvv10_gap_without_spin_orbit_coupling_eV": 4.02, "spin_orbit_coupling_included": true, "bare_ionisation_energy_eV": 9.15, "bare_electron_affinity_eV": 4.12}, "fit": "1 cell of LiNbO₃(11-20) on 3 of MgF₂(100), with [1-10-1] along [01-1], in 41.6 Å² and 152 atoms; the film is strained by +2.5% and −0.4% in the plane and −0.6% along its normal", "values": {"valence_offset_eV": 2.01, "conduction_offset_eV": -2.59, "work_of_separation_J_per_m2": 2.03, "shortest_distance_across_A": 1.84, "interface_dipole_eV": -0.46, "alignment": "straddling (type I), with the lower conduction edge in LiNbO₃ and the higher valence edge in LiNbO₃"}, "standard_errors": {}, "definitions": {"valence_offset_eV": "The film's valence edge less the substrate's.", "conduction_offset_eV": "The film's conduction edge less the substrate's.", "work_of_separation_J_per_m2": "The energy to part the interface into two relaxed slabs, with the film still strained.", "shortest_distance_across_A": "The shortest distance between an atom of the substrate and one of the film.", "interface_dipole_eV": "How far joining raises the film's levels against the substrate's, from where a common vacuum level puts them."}, "search": ["the learned potential PET-MAD, with D3's dispersion, relaxed 32 placings of 2 pairs of endings, and has a work of separation of 2.03 J/m² for this one", "MgF₂ ends, before relaxing and in one cell of its face, in F, Mg at 0.9 Å, F at 1.8 Å, F at 2.3 Å", "LiNbO₃ ends, before relaxing and in one cell of its face, in O, O at 0.7 Å, O at 1.0 Å, Li₂Nb₂ at 1.7 Å (the cut goes through a plane of O₃, and leaves it partly filled, with O)"], "other_endings": ["in the same DFT with LiNbO₃ ending in O₂, O at 0.3 Å, Li₂Nb₂ at 1.0 Å, O₂ at 1.8 Å, which ranks 0.24 J/m² behind: valence offset +2.00 eV, conduction offset −2.60 eV, dipole −1.38 eV and work of separation 1.90 J/m², with a bare ionisation energy of 8.23 eV for LiNbO₃ and Li–F nearest across (its joined cell's furthest atom, of Li, moved 0.34 Å)"], "bonding": "shortest distance across 1.84 Å (Li–F, the film's atom first); contacts within 1.17 times their covalent radii and 0.7 Å of both atoms' shortest: Li–F 4.8 per nm² at 1.84–1.99 Å, O–Mg 9.6 per nm² at 2.02–2.17 Å, Nb–F 4.8 per nm² at 2.17–2.21 Å", "structure": {"cell_A": [[3.027, 4.586, 0.0], [-6.053, 4.586, 0.0], [0.0, 0.0, 53.76]], "symbols": "F Mg F F Mg F F Mg F F Mg F F Mg F F Mg F F Mg F F Mg F F Mg F F Mg F F Mg F F Mg F F Mg F F Mg F F Mg F F Mg F F Mg F F Mg F F Mg F F Mg F F Mg F F Mg F F Mg F F Mg F O O O Li Li Nb Nb O O O O O O Li Li Nb Nb O O O O O O Li Li Nb Nb O O O O O O Li Li Nb Nb O O O O O O Li Li Nb Nb O O O O O O Li Li Nb Nb O O O O O O Li Li Nb Nb O O O O O O Li Li Nb Nb O O O", "substrate_atoms": 72, "positions_from_the_learned_potential_A": [[-3.03, 6.22, 7.35], [-1.51, 6.82, 8.33], [-3.03, 7.89, 9.18], [-1.51, 5.54, 9.79], [-3.03, 4.59, 10.67], [-4.54, 3.66, 11.56], [-3.03, 5.96, 12.08], [-1.51, 6.88, 12.98], [-3.03, 7.78, 13.88], [-1.51, 5.49, 14.37], [-3.03, 4.59, 15.27], [-4.54, 3.68, 16.18], [-3.03, 5.97, 16.66], [-1.51, 6.88, 17.57], [-3.03, 7.78, 18.47], [-1.51, 5.49, 18.95], [-3.03, 4.59, 19.86], [-4.54, 3.66, 20.75], [-3.03, 5.96, 21.27], [-1.52, 6.88, 22.18], [-3.02, 7.84, 23.02], [-1.53, 5.5, 23.6], [-3.08, 4.59, 24.47], [-4.55, 3.66, 25.33], [-0.0, 1.64, 7.35], [-4.54, 6.82, 8.33], [-0.0, 3.31, 9.18], [-4.54, 5.54, 9.79], [-0.0, 0.0, 10.67], [1.51, 3.66, 11.56], [0.0, 1.37, 12.08], [1.51, 2.29, 12.98], [-0.0, 3.2, 13.88], [-4.54, 5.49, 14.37], [0.0, 0.0, 15.27], [1.51, 3.68, 16.18], [0.0, 1.39, 16.66], [1.51, 2.29, 17.57], [-0.0, 3.2, 18.47], [-4.54, 5.49, 18.95], [0.0, 0.0, 19.86], [1.51, 3.67, 20.74], [0.0, 1.38, 21.26], [1.52, 2.31, 22.16], [-0.01, 3.24, 23.03], [-4.54, 5.56, 23.6], [-6.04, 4.58, 24.49], [0.12, 1.26, 26.06], [-0.0, 6.22, 7.35], [-1.51, 2.24, 8.33], [-3.03, 3.31, 9.18], [1.51, 5.54, 9.79], [-0.0, 4.59, 10.67], [-1.51, 3.66, 11.56], [0.0, 5.96, 12.08], [-1.51, 2.29, 12.98], [-3.03, 3.2, 13.88], [1.51, 5.49, 14.37], [-0.0, 4.59, 15.27], [-1.51, 3.68, 16.18], [0.0, 5.97, 16.66], [-1.51, 2.29, 17.57], [-3.03, 3.2, 18.47], [1.51, 5.49, 18.95], [-0.0, 4.59, 19.86], [-1.52, 3.66, 20.75], [0.0, 5.95, 21.28], [-1.51, 2.3, 22.16], [-3.03, 3.23, 23.05], [1.54, 5.55, 23.62], [0.04, 4.58, 24.44], [-1.56, 3.61, 25.38], [0.77, 1.42, 46.41], [-1.7, 3.68, 45.72], [-1.59, 7.94, 45.44], [-2.78, 6.54, 44.59], [-0.09, 4.26, 44.75], [-5.72, 5.03, 45.06], [-2.85, 2.69, 44.84], [1.41, 5.6, 44.85], [-1.18, 5.72, 43.89], [-4.57, 5.77, 43.79], [-3.23, 8.11, 43.33], [-2.7, 3.44, 43.14], [-0.01, 3.44, 42.92], [-1.39, 1.99, 42.1], [-4.54, 4.24, 42.31], [-1.44, 4.93, 42.23], [1.58, 2.66, 42.28], [-2.97, 5.82, 41.63], [0.29, 1.18, 41.35], [-0.05, 5.76, 41.26], [-1.59, 3.48, 40.7], [1.8, 3.5, 40.62], [-4.49, 3.51, 40.37], [-2.96, 6.5, 39.7], [0.08, 4.21, 39.73], [0.05, 0.34, 39.7], [-2.98, 2.63, 39.73], [-1.47, 1.22, 39.06], [-1.22, 5.8, 38.81], [-4.62, 5.77, 38.71], [-3.11, 8.06, 38.17], [-2.73, 3.5, 38.07], [0.05, 3.51, 37.83], [-1.44, 1.92, 37.16], [-4.46, 4.21, 37.19], [-1.47, 4.93, 37.15], [1.56, 2.63, 37.19], [-2.98, 5.81, 36.52], [0.3, 1.21, 36.27], [-0.08, 5.77, 36.17], [-1.6, 3.48, 35.63], [1.81, 3.5, 35.53], [-4.49, 3.51, 35.29], [-2.96, 6.5, 34.62], [0.08, 4.21, 34.65], [0.05, 0.34, 34.61], [-2.98, 2.63, 34.65], [-1.47, 1.22, 33.98], [-1.22, 5.8, 33.73], [-4.62, 5.77, 33.63], [-3.11, 8.06, 33.09], [-2.73, 3.5, 32.99], [0.05, 3.51, 32.75], [-1.44, 1.92, 32.08], [-4.46, 4.21, 32.11], [-1.47, 4.93, 32.07], [1.56, 2.63, 32.11], [-2.98, 5.81, 31.44], [0.28, 1.22, 31.17], [-0.08, 5.78, 31.11], [-1.57, 3.48, 30.55], [1.82, 3.47, 30.44], [-4.48, 3.54, 30.2], [-3.03, 6.53, 29.54], [0.13, 4.16, 29.58], [0.02, 0.34, 29.52], [-2.96, 2.64, 29.6], [-1.53, 1.17, 28.91], [-1.3, 5.85, 28.74], [-4.68, 5.73, 28.5], [-3.16, 8.04, 27.97], [-2.72, 3.44, 27.91], [-0.01, 3.46, 27.67], [-1.59, 1.97, 26.82], [-4.42, 4.11, 27.11], [-1.44, 4.97, 27.13], [1.55, 2.62, 26.96], [-3.05, 5.68, 26.31], [-0.14, 5.7, 26.11], [1.56, 3.55, 25.39]], "relaxed_positions_A": [[-3.03, 6.22, 7.35], [-1.51, 6.82, 8.33], [-3.03, 7.89, 9.18], [-1.51, 5.54, 9.79], [-3.03, 4.59, 10.67], [-4.54, 3.66, 11.56], [-3.03, 5.96, 12.08], [-1.51, 6.88, 12.98], [-3.03, 7.78, 13.88], [-1.51, 5.49, 14.37], [-3.03, 4.59, 15.27], [-4.54, 3.68, 16.18], [-3.03, 5.97, 16.66], [-1.51, 6.88, 17.57], [-3.03, 7.78, 18.47], [-1.51, 5.49, 18.95], [-3.03, 4.59, 19.86], [-4.54, 3.66, 20.76], [-3.03, 5.95, 21.28], [-1.52, 6.88, 22.18], [-3.02, 7.84, 23.03], [-1.53, 5.5, 23.62], [-3.08, 4.59, 24.48], [-4.55, 3.66, 25.35], [-0.0, 1.64, 7.35], [-4.54, 6.82, 8.33], [-0.0, 3.31, 9.18], [-4.54, 5.54, 9.79], [-0.0, 0.0, 10.67], [1.51, 3.66, 11.56], [0.0, 1.37, 12.08], [1.51, 2.29, 12.98], [0.0, 3.2, 13.88], [-4.54, 5.49, 14.37], [0.0, 0.0, 15.27], [1.51, 3.68, 16.18], [0.0, 1.39, 16.66], [1.51, 2.29, 17.57], [0.0, 3.2, 18.47], [-4.54, 5.49, 18.95], [0.0, 0.0, 19.86], [1.51, 3.67, 20.75], [0.0, 1.37, 21.27], [1.52, 2.31, 22.16], [-0.0, 3.24, 23.04], [-4.54, 5.56, 23.61], [-6.04, 4.58, 24.49], [0.12, 1.26, 26.09], [-0.0, 6.22, 7.35], [-1.51, 2.24, 8.33], [-3.03, 3.31, 9.18], [1.51, 5.54, 9.79], [-0.0, 4.59, 10.67], [-1.51, 3.66, 11.56], [0.0, 5.96, 12.08], [-1.51, 2.29, 12.98], [-3.03, 3.2, 13.88], [1.51, 5.49, 14.37], [0.0, 4.59, 15.27], [-1.51, 3.68, 16.18], [0.0, 5.97, 16.66], [-1.51, 2.29, 17.57], [-3.03, 3.2, 18.47], [1.51, 5.49, 18.95], [0.0, 4.59, 19.86], [-1.52, 3.67, 20.76], [0.0, 5.95, 21.29], [-1.51, 2.3, 22.17], [-3.03, 3.22, 23.06], [1.54, 5.56, 23.63], [0.04, 4.58, 24.45], [-1.56, 3.61, 25.41], [0.77, 1.41, 46.45], [-1.7, 3.67, 45.76], [-1.6, 7.94, 45.48], [-2.79, 6.54, 44.63], [-0.09, 4.25, 44.79], [-5.73, 5.03, 45.11], [-2.85, 2.69, 44.88], [1.41, 5.6, 44.89], [-1.19, 5.72, 43.93], [-4.57, 5.77, 43.84], [-3.23, 8.1, 43.38], [-2.7, 3.43, 43.19], [-0.01, 3.44, 42.96], [-1.39, 1.99, 42.14], [-4.54, 4.24, 42.35], [-1.44, 4.93, 42.27], [1.57, 2.66, 42.32], [-2.97, 5.82, 41.67], [0.29, 1.18, 41.4], [-0.05, 5.76, 41.3], [-1.59, 3.48, 40.74], [1.8, 3.5, 40.66], [-4.49, 3.51, 40.41], [-2.96, 6.5, 39.74], [0.07, 4.2, 39.77], [0.04, 0.34, 39.74], [-2.98, 2.63, 39.77], [-1.47, 1.22, 39.1], [-1.22, 5.79, 38.85], [-4.62, 5.77, 38.75], [-3.11, 8.06, 38.21], [-2.73, 3.5, 38.12], [0.05, 3.51, 37.87], [-1.45, 1.91, 37.2], [-4.47, 4.2, 37.23], [-1.47, 4.92, 37.2], [1.56, 2.63, 37.23], [-2.98, 5.8, 36.56], [0.29, 1.21, 36.31], [-0.08, 5.77, 36.21], [-1.6, 3.47, 35.67], [1.81, 3.5, 35.58], [-4.49, 3.51, 35.33], [-2.96, 6.5, 34.66], [0.07, 4.2, 34.69], [0.04, 0.34, 34.66], [-2.98, 2.63, 34.69], [-1.47, 1.22, 34.02], [-1.22, 5.79, 33.77], [-4.62, 5.77, 33.67], [-3.11, 8.06, 33.13], [-2.73, 3.5, 33.04], [0.05, 3.51, 32.79], [-1.45, 1.91, 32.12], [-4.47, 4.2, 32.15], [-1.47, 4.92, 32.12], [1.56, 2.63, 32.15], [-2.98, 5.8, 31.48], [0.28, 1.22, 31.2], [-0.09, 5.79, 31.15], [-1.58, 3.49, 30.59], [1.81, 3.47, 30.49], [-4.48, 3.55, 30.23], [-3.04, 6.51, 29.58], [0.12, 4.14, 29.61], [0.02, 0.34, 29.56], [-2.97, 2.64, 29.62], [-1.53, 1.18, 28.95], [-1.31, 5.85, 28.76], [-4.69, 5.74, 28.53], [-3.16, 8.05, 28.0], [-2.72, 3.44, 27.94], [-0.01, 3.47, 27.69], [-1.58, 1.95, 26.86], [-4.43, 4.13, 27.12], [-1.45, 4.96, 27.15], [1.55, 2.63, 26.98], [-3.06, 5.68, 26.35], [-0.15, 5.7, 26.13], [1.57, 3.56, 25.41]], "largest_force_eV_per_A": 0.056}, "notes_on_the_results": {"warnings": ["LiNbO₃'s bare levels, and so the dipole, are those of its partly filled plane, and may be far from a real surface's. So may the line-up, where the crystals hardly bond.", "The joined cell has rearranged, moving an atom of F in MgF₂ by 2.9 Å, and another search could end elsewhere.", "The crystals have begun to react or mix, and the values include that. These atoms have lost at least half of their shortest bonds to their own crystal, and are bonded to the other: 1 F of MgF₂ (from Mg to Li)."]}, "run_times": ["structure search with the learned potential PET-MAD and D3 (152 atoms): 313 s on 16 vCPUs (Intel Xeon).", "r²SCAN+rVV10 potentials and edges of a bulk crystal in our DFT code, 2 runs (6 to 10 atoms): 3 to 6 s each on 16 vCPUs (AMD EPYC).", "HSE06 band edges of a bulk crystal in our DFT code, 2 runs (6 to 10 atoms): 5 to 9 s each on 16 vCPUs (AMD EPYC, Intel Xeon).", "r²SCAN+rVV10 relaxation of a slab in our DFT code, 5 runs (72 to 152 atoms): 43 to 369 s each on 16 vCPUs (AMD EPYC).", "r²SCAN+rVV10 single point of a slab in our DFT code, 5 runs (72 to 152 atoms): 22 to 177 s each on 16 vCPUs (AMD EPYC)."]}